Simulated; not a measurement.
{"series": "3 layers of MoSe₂, stacked as AbA BcB AbA", "what_changes": "the vertical field", "about": "These values are gathered from the members' own records, and the series may have further members that aren't given here. A pair of members is compared in the methods that have both. The methods disagree on it if two put it in opposite orders, each by more than any stated margin, and it's otherwise too close to tell if one is within that margin. Signs are counted likewise. A percentage is null where the mean size is within the margin. Agreement between methods doesn't show that they're right.", "quantities": [{"quantity": "the gap in the stack, in eV", "methods_and_checks": ["Plane-wave PAW DFT in VASP, for free-standing layers with static nuclei, each in its method's own structure. Any values in HSE06 or the RPA are instead single points on the r²SCAN+rVV10 structures. Each layer's type of structure is assumed, and it may never have been made in that form. A stacking's letters are its planes' sites from the bottom, with capitals for the anions and a space between layers. A step is the electrostatic potential in the vacuum above less that below. The response to a field wasn't checked against measurements. The atoms are held."], "members": [{"member": "−2 V/nm", "r²SCAN+rVV10": 1.016, "rev-vdW-DF2": 0.93, "LDA": 0.871, "HSE06": 1.394}, {"member": "−1 V/nm", "r²SCAN+rVV10": 1.141, "rev-vdW-DF2": 0.992, "LDA": 0.916}, {"member": "−0.4 V/nm", "r²SCAN+rVV10": 1.198, "rev-vdW-DF2": 1.01, "LDA": 0.928}, {"member": "0 V/nm", "r²SCAN+rVV10": 1.203, "rev-vdW-DF2": 1.014, "LDA": 0.931, "HSE06": 1.625}, {"member": "+0.4 V/nm", "r²SCAN+rVV10": 1.198, "rev-vdW-DF2": 1.01, "LDA": 0.928}, {"member": "+1 V/nm", "r²SCAN+rVV10": 1.141, "rev-vdW-DF2": 0.992, "LDA": 0.916}, {"member": "+2 V/nm", "r²SCAN+rVV10": 1.013, "rev-vdW-DF2": 0.93, "LDA": 0.873, "HSE06": 1.394}], "agreement": {"margin": 0.003, "all methods": {"on_each_member's_sign": {"agree": 7, "disagree": 0}, "on_each_pair's_order": {"agree": 16, "disagree": 0, "too_close_to_tell": 5}}, "rev-vdW-DF2 against r²SCAN+rVV10": {"on_each_member's_sign": {"agree": 7, "disagree": 0}, "on_each_pair's_order": {"agree": 18, "disagree": 0, "too_close_to_tell": 3}, "mean_difference": -0.147, "mean_absolute_difference_as_percent_of_the_mean_size": 13.0, "mean_absolute_difference_in_changes_between_members_as_percent_of_their_mean_size": 56.6}, "LDA against r²SCAN+rVV10": {"on_each_member's_sign": {"agree": 7, "disagree": 0}, "on_each_pair's_order": {"agree": 16, "disagree": 0, "too_close_to_tell": 5}, "mean_difference": -0.221, "mean_absolute_difference_as_percent_of_the_mean_size": 19.6, "mean_absolute_difference_in_changes_between_members_as_percent_of_their_mean_size": 69.7}, "HSE06 against r²SCAN+rVV10": {"on_each_member's_sign": {"agree": 3, "disagree": 0}, "on_each_pair's_order": {"agree": 2, "disagree": 0, "too_close_to_tell": 1}, "mean_difference": 0.394, "mean_absolute_difference_as_percent_of_the_mean_size": 36.5, "mean_absolute_difference_in_changes_between_members_as_percent_of_their_mean_size": 23.2}}}]}